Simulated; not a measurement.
{"material": "amorphous Si₆₆Al₂₉Sr₅ oxynitride with 10% N", "family": "silicate, aluminate and oxynitride glasses", "design": {"Al": 29, "Mg": 0, "Sr": 5, "La": 0, "Y": 0, "Sc": 0, "Ta": 0, "Ti": 0, "nitrogen": 10}, "nominal_atomic_percent": {"Si": 24.27, "Al": 10.66, "Sr": 1.84, "O": 56.9, "N": 6.32}, "method": "One small cell of this glass, which a learned potential quenched from the melt. r²SCAN in the DFT code relaxed the atoms without spin, in a cell whose volume the potential had set, and HSE06 was run on the result. A gap lies between a cell's highest filled and lowest empty levels at Γ, so tail and defect states count. The formation energy is from the elements' crystals and O₂ and N₂ molecules, with no correction. The quench is many orders of magnitude faster than any real melt's, and the glass has no hydrogen or pores, so a deposited film may be denser or lighter. This composition may crystallise, unmix or lose nitrogen when it is really melted.", "check_against_measurements": "None of these values has been checked against measurements.", "atoms_in_the_cell": {"Al": 9, "N": 5, "O": 45, "Si": 19, "Sr": 1}, "shows_crystalline_order": false, "formation_energy_ev_per_atom": -2.74, "r2scan_gap_ev": 3.796, "hse06_gap_ev": 4.744, "relaxation": {"converged": true, "steps": 5, "energy_change_ev": -0.067, "largest_force_left_ev_per_angstrom": 0.064}, "structure_from_the_learned_potential": {"cubic_cell_side_angstrom": 10.229, "positions_angstrom": {"Al": [[8.497, 5.926, 9.742], [2.558, 0.647, 9.056], [3.355, 8.456, 7.429], [10.189, 3.936, 5.428], [3.622, 4.427, 9.774], [2.963, 2.922, 6.773], [1.454, 0.425, 1.894], [7.775, 8.804, 0.55], [3.873, 5.54, 6.692]], "N": [[9.667, 1.804, 8.972], [7.844, 4.198, 9.357], [10.075, 8.01, 6.18], [4.955, 9.171, 6.292], [5.638, 5.451, 3.995]], "O": [[6.275, 2.146, 0.183], [3.55, 4.06, 2.899], [5.372, 0.07, 3.773], [3.486, 4.354, 7.977], [3.234, 2.994, 0.445], [3.885, 8.211, 3.834], [6.311, 9.714, 0.358], [1.272, 2.771, 5.953], [9.704, 10.046, 4.183], [9.828, 0.828, 1.714], [6.103, 0.649, 8.222], [9.462, 3.272, 7.081], [9.109, 6.479, 8.218], [7.982, 6.204, 3.113], [5.338, 4.677, 0.138], [7.477, 7.094, 0.289], [4.688, 7.937, 8.516], [7.504, 4.03, 1.72], [2.404, 1.642, 2.599], [2.625, 6.955, 6.632], [6.593, 1.117, 5.746], [1.801, 9.077, 2.431], [6.454, 7.934, 4.332], [7.985, 6.229, 5.72], [1.328, 0.461, 0.115], [5.497, 2.714, 3.963], [9.406, 4.103, 3.817], [3.767, 4.17, 5.527], [4.143, 1.62, 6.665], [9.114, 9.496, 9.889], [1.153, 3.732, 1.729], [1.824, 9.445, 5.096], [1.936, 2.017, 8.082], [2.295, 5.519, 0.172], [8.17, 9.068, 2.238], [0.237, 4.324, 9.355], [5.373, 6.415, 6.648], [2.252, 9.53, 8.045], [1.562, 7.077, 4.216], [7.693, 1.272, 3.322], [0.005, 0.533, 6.623], [9.659, 5.478, 1.202], [0.633, 5.393, 5.99], [7.351, 8.174, 7.301], [4.077, 0.668, 9.834]], "Si": [[8.69, 4.852, 2.547], [2.269, 8.48, 3.824], [2.658, 3.08, 1.946], [6.306, 1.356, 4.157], [5.668, 0.722, 9.814], [0.424, 1.933, 7.325], [6.691, 3.71, 0.278], [8.778, 0.142, 2.892], [0.226, 9.586, 5.562], [0.88, 4.806, 0.549], [9.902, 0.617, 10.14], [5.412, 0.664, 6.781], [9.203, 3.418, 8.774], [5.179, 8.897, 4.554], [1.117, 6.87, 5.781], [5.766, 7.852, 7.298], [4.681, 4.122, 4.094], [6.967, 6.345, 4.428], [8.649, 7.214, 6.876]], "Sr": [[5.473, 6.664, 1.697]]}}, "structure_relaxed_by_dft": {"cubic_cell_side_angstrom": 10.229, "positions_angstrom": {"Al": [[8.486, 5.929, 9.731], [2.568, 0.653, 9.056], [3.362, 8.479, 7.44], [10.207, 3.947, 5.413], [3.617, 4.42, 9.771], [2.966, 2.911, 6.757], [1.455, 0.414, 1.891], [7.78, 8.808, 0.541], [3.877, 5.541, 6.685]], "N": [[9.677, 1.805, 8.985], [7.843, 4.201, 9.368], [10.066, 8.009, 6.166], [4.955, 9.18, 6.302], [5.643, 5.425, 3.976]], "O": [[6.274, 2.147, 0.193], [3.558, 4.045, 2.88], [5.387, 0.054, 3.765], [3.485, 4.356, 7.97], [3.226, 2.99, 0.429], [3.87, 8.224, 3.877], [6.311, 9.707, 0.353], [1.266, 2.751, 5.923], [9.682, 10.04, 4.186], [9.836, 0.814, 1.717], [6.119, 0.649, 8.23], [9.498, 3.274, 7.095], [9.108, 6.471, 8.206], [7.988, 6.221, 3.125], [5.329, 4.682, 0.153], [7.48, 7.101, 0.269], [4.701, 7.965, 8.516], [7.481, 4.058, 1.738], [2.417, 1.624, 2.595], [2.63, 6.975, 6.636], [6.611, 1.107, 5.746], [1.798, 9.061, 2.432], [6.443, 7.923, 4.352], [7.976, 6.217, 5.722], [1.328, 0.447, 0.112], [5.476, 2.686, 3.971], [9.411, 4.111, 3.806], [3.76, 4.168, 5.517], [4.154, 1.621, 6.669], [9.116, 9.498, 9.886], [1.157, 3.721, 1.732], [1.802, 9.459, 5.096], [1.93, 2.022, 8.065], [2.301, 5.515, 0.19], [8.157, 9.082, 2.23], [0.248, 4.333, 9.362], [5.367, 6.429, 6.638], [2.253, 9.548, 8.038], [1.567, 7.073, 4.218], [7.69, 1.287, 3.316], [10.207, 0.547, 6.627], [9.661, 5.472, 1.204], [0.648, 5.398, 5.999], [7.349, 8.158, 7.308], [4.082, 0.655, 9.831]], "Si": [[8.682, 4.87, 2.551], [2.257, 8.493, 3.838], [2.661, 3.062, 1.932], [6.309, 1.342, 4.162], [5.673, 0.722, 9.814], [0.42, 1.942, 7.323], [6.684, 3.712, 0.291], [8.765, 0.143, 2.892], [0.213, 9.598, 5.564], [0.885, 4.801, 0.56], [9.907, 0.607, 10.145], [5.43, 0.671, 6.786], [9.208, 3.417, 8.791], [5.177, 8.901, 4.571], [1.123, 6.878, 5.784], [5.762, 7.861, 7.293], [4.677, 4.105, 4.081], [6.955, 6.335, 4.429], [8.644, 7.209, 6.868]], "Sr": [[5.482, 6.669, 1.673]]}}, "run_times": ["a learned potential's quench at 7 K/ps in LAMMPS, 4 melts to a run, 4 runs (399 to 400 atoms): 3,951 to 4,162 s each on 4 vCPUs (AMD EPYC).", "a learned potential's quench of 6 small cells in LAMMPS (79 atoms): 307 s on 4 vCPUs (AMD EPYC).", "r²SCAN relaxation, 6 runs (79 to 82 atoms): 16 to 73 s each on 16 vCPUs (AMD EPYC, Intel Xeon).", "r²SCAN single point, 6 runs (79 to 82 atoms): 6 to 20 s each on 16 vCPUs (AMD EPYC, Intel Xeon).", "HSE06 single point, 6 runs (79 to 82 atoms): 14 to 29 s each on 16 vCPUs (AMD EPYC)."]}